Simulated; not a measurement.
{"formula": "RaPb(SO4)2", "space_group": "Pmc2_1", "property": "Bader charges", "method": {"name": "r²SCAN, with Bader's analysis of the density", "program": "our DFT code", "known_error": "In our tests on over 100 crystals, our DFT code's and VASP's mean charges of an element differed by 0.01 e in the median, and by about 0.3 e at most, in perchlorates, where our DFT code's match a calculation with all the electrons."}, "notes": ["A Bader charge is not an oxidation state: in a salt it's usually smaller, and in an alloy it also counts how the atoms share the space.", "Our own script averages the atoms' charges, and gives any maximum of the density on a bond between two like atoms of a non-metal or metalloid to those atoms.", "The values leave out spin–orbit coupling.", "The remaining notes are on the crystal's structure and ground state.", "Nearly all the compounds of Ra from which the hull is built are copies of like elements' compounds, so a missing competing phase is likelier than usual.", "The gap in r²SCAN is typically 20 to 30% too narrow, by our tests.", "With spin–orbit coupling a gap in r²SCAN is usually too narrow, so it needn't be nearer the real one than the gap without."], "structure": {"cell": {"a": 5.506, "b": 7.003, "c": 8.922}, "sites": [["Ra", "2a", 0, 0.0785, 0], ["Pb", "2b", 0.5, 0.404, 0.3424], ["S", "2a", 0, 0.4304, 0.6031], ["S", "2b", 0.5, 0.0548, 0.7401], ["O", "2a", 0, 0.2865, 0.7215], ["O", "2a", 0, 0.3402, 0.4524], ["O", "2b", 0.5, 0.1257, 0.5851], ["O", "2b", 0.5, 0.2106, 0.852], ["O", "4c", 0.2208, 0.4453, 0.1135], ["O", "4c", 0.2849, 0.0714, 0.265]], "relaxed_in": "r²SCAN", "starting_structure": "a guess, made by putting other elements into another crystal's structure, with its cell estimated from like compounds, by learned potentials and a fit to DFT's volumes"}, "values": {"mean_charges_e": {"Ra": 1.75, "Pb": 1.61, "S": 4.05, "O": -1.43}, "mean_basin_volumes_Å3": {"Ra": 26.0, "Pb": 21.6, "S": 3.4, "O": 14.7}}, "ground_state": {"method": "r²SCAN", "program": "our DFT code", "energy_above_hull_meV_per_atom": 9, "magnetic_order": "none"}, "run_times": {"this_property": ["Our DFT code, r²SCAN single point with Bader charges (24 atoms, 120 k-points): 18 s on 16 vCPUs (AMD EPYC)."]}}